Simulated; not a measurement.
{"material": "P4/nmm LaCuOSe(102) on I4/mmm Ba₂ZnN₂(001)", "family": "junctions of semiconductors and insulators", "design": {"substrate": "Ba2ZnN2", "film": "LaCuOSe", "fit": 1}, "method": "One abrupt interface between two stoichiometric slabs in vacuum, at 0 K, with the film strained to the substrate. Indices are on the axes of each space group's standard setting. Each crystal was relaxed beforehand in r²SCAN+rVV10 in VASP. The learned potential PET-MAD ranked its faces and endings, and with D3 chose the arrangement, and but for magnetic metals and some other magnets set the film's thinning and inner displacements and each slab's far face, which DFT holds as they are. r²SCAN+rVV10 in our DFT code (PAW, 480 eV, dipole correction) relaxed up to 6 Å on each side of the interface, and the same atoms of each slab alone, for up to three pairs of endings. The values are those of the pair with the highest work of separation less the cost of its two cuts, which is the potential's less what the bare slabs gain in DFT. Band edges are those of the unstrained bulk crystals in HSE06, plus any spin–orbit shift from r²SCAN in VASP, lined up by the atoms' potentials in each slab's middle, and followed to the interface along any field there.", "check_against_measurements": {"summary": "The valence offsets were compared with published measurements on 103 pairs, whatever face was measured, and the conduction offsets on 40, many of them derived from measured gaps. They were 0.91 and 0.93 eV off (root mean square). Half of the valence offsets were within 0.38 eV, but 19 missed by over 1 eV, and the worst by 3.9 eV. Sorted afterwards, those with a face that is said to be made neutral by a partly filled plane, or with a warning of a field, did no better than predicting no change, and those with a gap of over 6 eV were about 1.2 eV off. The work and the dipole are unchecked. About a fifth of the library was added after this comparison: most of its magnets, ordered alloys and semimetals, every crystal of over 24 atoms, and those with Pr, Nd or a noble gas.", "properties": {"valence offset": {"bar": "missed, with a mean error in a change of 0.92 eV, against a bar of 0.35 and 1.76 for predicting no change", "least_change_taken_as_resolved": "0.95 eV"}, "conduction offset": {"bar": "missed, with a mean error in a change of 0.70 eV, against a bar of 0.35 and 1.42 for predicting no change", "least_change_taken_as_resolved": "0.95 eV"}}}, "known_limit": "Our DFT code often warns that a k-mesh, which is shifted off Γ, lacks the crystal's symmetry. For 107 bulk crystals with that warning, the HSE06 gaps were within 0.1 eV of VASP's. Its effect on the slabs is untested.", "warnings": ["Nothing tests how far the two crystals would react in time, or whether this interface could be grown. Other faces, endings or oxygen contents can give very different values."], "caution": "Some of these results are doubtful; see the notes after them.", "substrate": {"formula": "Ba2ZnN2", "space_group": "I4/mmm", "lattice_lengths_A": [4.146, 4.146, 12.914], "face": "(001)", "cells_in_the_ending": 1, "outer_planes_before_relaxing": "BaN, Zn at 2.0 Å", "on_the_relaxed_bare_face": "each element's outermost atom lies at a depth of 0.0 Å for Ba, 0.5 Å for N and 2.2 Å for Zn", "hse06_gap_eV": 1.18, "r2scan_rvv10_gap_without_spin_orbit_coupling_eV": 0.67, "spin_orbit_coupling_included": true, "bare_ionisation_energy_eV": 2.13, "bare_electron_affinity_eV": 0.94}, "film": {"formula": "LaCuOSe", "space_group": "P4/nmm", "lattice_lengths_A": [4.043, 4.043, 8.748], "face": "(102)", "cells_in_the_ending": 1, "outer_planes_before_relaxing": "CuO, LaSe at 0.6 Å, LaSe at 0.9 Å, CuO at 1.5 Å", "on_the_relaxed_bare_face": "each element's outermost atom lies at a depth of 0.0 Å for O, 0.3 Å for Se, 0.5 Å for Cu and 0.6 Å for La", "note": "The lattice lengths are the unstrained crystal's, and the bare levels the strained film's.", "hse06_gap_eV": 2.62, "r2scan_rvv10_gap_without_spin_orbit_coupling_eV": 1.82, "spin_orbit_coupling_included": true, "bare_ionisation_energy_eV": 4.45, "bare_electron_affinity_eV": 1.83}, "fit": "1 cell of LaCuOSe(102) on 3 of Ba₂ZnN₂(001), with [010] along [010], in 51.6 Å² and 116 atoms; the film is strained by +4.4% and +2.5% in the plane and −2.6% along its normal", "values": {"valence_offset_eV": -0.47, "conduction_offset_eV": 0.97, "work_of_separation_J_per_m2": 1.19, "shortest_distance_across_A": 1.95, "interface_dipole_eV": 1.85, "alignment": "straddling (type I), with the lower conduction edge in Ba₂ZnN₂ and the higher valence edge in Ba₂ZnN₂"}, "standard_errors": {}, "definitions": {"valence_offset_eV": "The film's valence edge less the substrate's.", "conduction_offset_eV": "The film's conduction edge less the substrate's.", "work_of_separation_J_per_m2": "The energy to part the interface into two relaxed slabs, with the film still strained.", "shortest_distance_across_A": "The shortest distance between an atom of the substrate and one of the film.", "interface_dipole_eV": "How far joining raises the film's levels against the substrate's, from where a common vacuum level puts them."}, "search": ["the learned potential PET-MAD, with D3's dispersion, relaxed 32 placings, and has a work of separation of 1.15 J/m² for this one", "Ba₂ZnN₂ ends, before relaxing and in one cell of its face, in BaN, Zn at 2.0 Å", "LaCuOSe ends, before relaxing and in one cell of its face, in CuO, LaSe at 0.6 Å, LaSe at 0.9 Å, CuO at 1.5 Å"], "other_endings": [], "bonding": "shortest distance across 1.95 Å (Cu–N, the film's atom first); contacts within 1.17 times their covalent radii and 0.7 Å of both atoms' shortest: Cu–N 1.9 per nm² at 1.95 Å, La–N 1.9 per nm² at 2.49 Å, O–Ba 1.9 per nm² at 2.53 Å, Se–Ba 5.8 per nm² at 3.17–3.36 Å, Cu–Ba 1.9 per nm² at 3.37 Å", "structure": {"cell_A": [[4.146, 0.0, 0.0], [0.0, 12.437, 0.0], [0.0, 0.0, 57.6]], "symbols": "Ba N Zn N Ba Ba N Zn N Ba Ba N Zn N Ba Ba N Zn N Ba Ba N Zn N Ba Ba N Zn N Ba Ba N Zn N Ba Ba N Zn N Ba Ba N Zn N Ba Ba N Zn N Ba Ba N Zn N Ba Ba N Zn N Ba Cu O Se La La Se Cu O Cu O Se La La Se Cu O Cu O Se La La Se Cu O Cu O Se La La Se Cu O Cu O Se La La Se Cu O Cu O Se La La Se Cu O Cu O Se La La Se Cu O", "substrate_atoms": 60, "positions_from_the_learned_potential_A": [[0.01, 12.44, 6.69], [2.08, 2.07, 7.08], [2.08, 2.07, 8.88], [2.07, 2.08, 10.7], [4.14, 4.14, 10.84], [2.07, 2.07, 13.28], [4.15, 4.15, 13.46], [0.0, 0.0, 15.28], [0.0, 0.0, 17.11], [2.07, 2.07, 17.29], [0.0, 0.0, 19.73], [2.07, 2.07, 19.91], [2.07, 2.07, 21.74], [2.07, 2.07, 23.56], [4.15, 4.15, 23.74], [2.04, 2.07, 26.17], [4.1, 4.08, 26.36], [4.03, 0.23, 28.38], [3.85, 4.38, 29.96], [1.83, 2.28, 30.05], [0.01, 4.14, 6.69], [2.08, 6.22, 7.08], [2.08, 6.22, 8.88], [2.07, 6.22, 10.7], [4.14, 8.29, 10.84], [2.07, 6.22, 13.28], [4.15, 8.29, 13.46], [0.0, 4.15, 15.28], [0.0, 4.15, 17.11], [2.07, 6.22, 17.29], [0.0, 4.15, 19.73], [2.07, 6.22, 19.91], [2.07, 6.22, 21.74], [2.07, 6.22, 23.56], [4.15, 8.29, 23.74], [2.11, 6.2, 26.15], [3.96, 8.23, 26.2], [4.0, 4.23, 28.16], [1.22, 8.6, 29.44], [1.75, 6.22, 30.42], [0.01, 8.29, 6.69], [2.08, 10.36, 7.08], [2.08, 10.36, 8.88], [2.07, 10.37, 10.7], [4.14, 12.44, 10.84], [2.07, 10.36, 13.28], [4.15, 12.44, 13.46], [0.0, 8.29, 15.28], [0.0, 8.29, 17.11], [2.07, 10.36, 17.29], [0.0, 8.29, 19.73], [2.07, 10.36, 19.91], [2.07, 10.36, 21.74], [2.07, 10.36, 23.56], [4.15, 12.44, 23.74], [2.1, 10.38, 26.23], [4.09, 12.43, 26.57], [0.38, 8.23, 27.91], [3.88, 0.43, 30.23], [3.25, 10.07, 30.0], [1.66, 10.26, 50.45], [1.67, 4.31, 50.91], [1.66, 7.83, 50.6], [1.67, 2.08, 50.32], [3.74, 5.21, 50.18], [3.74, 11.59, 50.2], [3.74, 8.91, 49.65], [3.74, 2.89, 49.58], [1.67, 7.65, 48.15], [1.67, 1.5, 48.11], [1.67, 5.13, 47.64], [1.67, 11.6, 47.54], [3.74, 2.35, 47.22], [3.74, 8.8, 47.17], [3.75, 6.35, 46.79], [3.74, 0.04, 46.69], [1.67, 4.75, 45.19], [1.67, 11.02, 45.25], [1.67, 2.25, 44.76], [1.67, 8.73, 44.66], [3.74, 11.88, 44.4], [3.74, 5.92, 44.3], [3.74, 3.43, 43.87], [3.74, 9.59, 43.81], [1.67, 1.88, 42.3], [1.67, 8.16, 42.36], [1.67, 11.82, 41.87], [1.67, 5.86, 41.77], [3.74, 9.01, 41.51], [3.74, 3.06, 41.41], [3.74, 0.57, 40.98], [3.74, 6.72, 40.92], [1.67, 11.46, 39.41], [1.67, 5.29, 39.47], [1.67, 8.96, 38.98], [1.67, 3.0, 38.88], [3.74, 6.15, 38.62], [3.74, 0.19, 38.52], [3.74, 10.14, 38.09], [3.74, 3.86, 38.03], [1.59, 8.5, 36.57], [1.67, 2.45, 36.54], [1.65, 6.06, 36.14], [1.67, 0.18, 35.93], [3.75, 3.3, 35.69], [3.68, 9.76, 35.71], [3.69, 7.28, 35.3], [3.74, 1.01, 35.09], [1.72, 5.76, 33.73], [1.64, 11.89, 33.62], [1.76, 3.33, 33.07], [1.57, 9.53, 33.37], [3.75, 0.22, 32.71], [3.78, 6.92, 32.88], [3.85, 4.06, 31.88], [3.68, 10.29, 32.48]], "relaxed_positions_A": [[0.01, 12.44, 6.69], [2.08, 2.07, 7.08], [2.08, 2.07, 8.88], [2.07, 2.08, 10.7], [4.14, 4.14, 10.84], [2.07, 2.07, 13.28], [4.15, 4.15, 13.46], [0.0, 0.0, 15.28], [0.0, 0.0, 17.11], [2.07, 2.07, 17.29], [0.0, 0.0, 19.73], [2.07, 2.07, 19.91], [2.07, 2.07, 21.74], [2.07, 2.07, 23.56], [4.15, 4.15, 23.74], [2.04, 2.08, 26.19], [4.1, 4.09, 26.39], [4.07, 0.24, 28.41], [3.9, 4.38, 29.99], [1.87, 2.3, 30.1], [0.01, 4.14, 6.69], [2.08, 6.22, 7.08], [2.08, 6.22, 8.88], [2.07, 6.22, 10.7], [4.14, 8.29, 10.84], [2.07, 6.22, 13.28], [4.15, 8.29, 13.46], [0.0, 4.15, 15.28], [0.0, 4.15, 17.11], [2.07, 6.22, 17.29], [0.0, 4.15, 19.73], [2.07, 6.22, 19.91], [2.07, 6.22, 21.74], [2.07, 6.22, 23.56], [4.15, 8.29, 23.74], [2.11, 6.2, 26.18], [3.96, 8.25, 26.21], [4.02, 4.23, 28.19], [1.09, 8.61, 29.5], [1.77, 6.23, 30.41], [0.01, 8.29, 6.69], [2.08, 10.36, 7.08], [2.08, 10.36, 8.88], [2.07, 10.37, 10.7], [4.14, 12.44, 10.84], [2.07, 10.36, 13.28], [4.15, 12.44, 13.46], [0.0, 8.29, 15.28], [0.0, 8.29, 17.11], [2.07, 10.36, 17.29], [0.0, 8.29, 19.73], [2.07, 10.36, 19.91], [2.07, 10.36, 21.74], [2.07, 10.36, 23.56], [4.15, 12.44, 23.74], [2.08, 10.39, 26.26], [4.11, 12.45, 26.6], [0.3, 8.23, 27.94], [3.94, 0.42, 30.26], [3.13, 10.12, 30.02], [1.67, 10.24, 50.49], [1.68, 4.3, 50.96], [1.67, 7.82, 50.64], [1.68, 2.07, 50.37], [3.75, 5.19, 50.23], [3.74, 11.57, 50.25], [3.75, 8.9, 49.7], [3.75, 2.87, 49.62], [1.68, 7.64, 48.2], [1.68, 1.48, 48.16], [1.68, 5.12, 47.69], [1.67, 11.58, 47.59], [3.75, 2.33, 47.27], [3.75, 8.78, 47.21], [3.76, 6.33, 46.83], [3.75, 0.03, 46.74], [1.68, 4.73, 45.24], [1.68, 11.01, 45.3], [1.68, 2.23, 44.81], [1.68, 8.71, 44.71], [3.75, 11.86, 44.45], [3.75, 5.91, 44.35], [3.75, 3.42, 43.92], [3.75, 9.57, 43.86], [1.68, 1.87, 42.35], [1.68, 8.14, 42.41], [1.68, 11.81, 41.92], [1.68, 5.85, 41.82], [3.75, 9.0, 41.56], [3.75, 3.04, 41.46], [3.75, 0.55, 41.03], [3.75, 6.71, 40.97], [1.68, 11.44, 39.46], [1.68, 5.28, 39.52], [1.68, 8.94, 39.03], [1.68, 2.98, 38.93], [3.75, 6.13, 38.66], [3.75, 0.18, 38.57], [3.75, 10.12, 38.14], [3.75, 3.84, 38.07], [1.61, 8.48, 36.61], [1.68, 2.43, 36.58], [1.66, 6.06, 36.17], [1.68, 0.15, 35.97], [3.76, 3.28, 35.73], [3.7, 9.76, 35.76], [3.7, 7.29, 35.33], [3.75, 0.98, 35.13], [1.7, 5.7, 33.74], [1.65, 11.88, 33.65], [1.78, 3.28, 33.11], [1.57, 9.52, 33.38], [3.76, 0.22, 32.74], [3.77, 6.9, 32.91], [3.89, 4.1, 31.91], [3.69, 10.28, 32.48]], "largest_force_eV_per_A": 0.025}, "notes_on_the_results": {"warnings": ["Alone, the slab of Ba₂ZnN₂ has states deep in its gap, as a face that isn't fully reconstructed does. Its bare levels, the dipole and the work may therefore be far from a real surface's, and so may the line-up where the crystals hardly bond.", "In the slab of LaCuOSe, the elements' potentials have shifted from the bulk's by amounts that differ by 0.35 eV, and their mean places its edges.", "The joined cell has rearranged, moving an atom of N in Ba₂ZnN₂ by 1.3 Å, and another search could end elsewhere."]}, "run_times": ["structure search with the learned potential PET-MAD and D3 (116 atoms): 252 s on 16 vCPUs (AMD EPYC).", "r²SCAN+rVV10 potentials and edges of a bulk crystal in our DFT code, 2 runs (5 to 8 atoms): 5 s each on 16 vCPUs (AMD EPYC).", "HSE06 band edges of a bulk crystal in our DFT code, 2 runs (5 to 8 atoms): 9 to 14 s each on 16 vCPUs (Intel Xeon).", "r²SCAN+rVV10 relaxation of a slab in our DFT code, 2 runs (60 to 116 atoms): 262 to 1,514 s each on 16 vCPUs (AMD EPYC).", "r²SCAN+rVV10 single point of a slab in our DFT code, 2 runs (60 to 116 atoms): 291 to 2,239 s each on 16 vCPUs (Intel Xeon).", "r²SCAN+rVV10 relaxation of a slab in our DFT code (56 atoms): 72 s on 16 vCPUs (AMD EPYC).", "r²SCAN+rVV10 single point of a slab in our DFT code (56 atoms): 135 s on 16 vCPUs (Intel Xeon)."]}